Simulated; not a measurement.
{"formula": "Sr3PdGa10O20", "space_group": "C2/m", "property": "infrared spectrum", "method": {"name": "r²SCAN, from the harmonic vibrations at Γ and the Born charges", "program": "dft", "known_error": "In our tests of r²SCAN on 200 measured infrared and Raman lines of 41 crystals, half of the frequencies were within 1.6% and nine in ten within 7%, soft ones worst, but no intensity was compared with a measurement."}, "notes": ["By symmetry, the optical modes are 25Ag + 23Bg, seen in Raman spectra alone; and 23Au + 28Bu, seen in infrared spectra alone.", "Only a few kinds of bond are examined in naming a mode's motion, so it may also stretch others.", "The lines are at their harmonic, transverse frequencies. Stability away from Γ wasn't calculated. Intensities are areas, averaged over directions and for a mole of the formula as it's written. A relative one has the largest as 100, and is null where symmetry forbids the line. Brackets give the direction of the field that is absorbed. Only the main shares of the kinetic energy are given.", "The remaining notes are on the crystal's structure and ground state.", "In our tests on compounds of Rh, Ir, Pd, Pt or Au with oxygen or a halogen, the gap in r²SCAN was typically 30 to 50% narrower than HSE06's, which may itself be too wide."], "structure": {"cell": {"a": 15.509, "b": 11.621, "c": 5.153, "beta": 108.75}, "sites": [["Sr", "2a", 0, 0, 0], ["Sr", "4i", 0.2749, 0, 0.291], ["Pd", "2b", 0, 0.5, 0], ["Ga", "4h", 0, 0.3672, 0.5], ["Ga", "8j", 0.1385, 0.2838, 0.168], ["Ga", "8j", 0.1424, 0.1361, 0.6549], ["O", "4i", 0.0943, 0, 0.4948], ["O", "4i", 0.4326, 0, 0.6019], ["O", "8j", 0.0752, 0.382, 0.8876], ["O", "8j", 0.0802, 0.2528, 0.4248], ["O", "8j", 0.1408, 0.1407, 0.011], ["O", "8j", 0.2407, 0.3632, 0.3493]], "relaxed_in": "r²SCAN", "starting_structure": "a guess, made by putting other elements into another crystal's structure, and relaxing or resizing it with learned potentials"}, "values": {"infrared_active_lines": 51, "strongest_line_cm-1": 541, "its_intensity_km_per_mol": 2480, "total_intensity_km_per_mol": 19612, "highest_polar_longitudinal_frequency_cm-1": 849, "lines": [{"frequency_cm-1": 61, "symmetry": "Bu (⊥ b)", "relative_intensity": 15, "raman_active": false, "kinetic_energy": "Sr 61%, O 23%"}, {"frequency_cm-1": 65, "symmetry": "Au (∥ b)", "relative_intensity": 0, "raman_active": false, "kinetic_energy": "Sr 52%, Ga 29%, O 17%"}, {"frequency_cm-1": 72, "symmetry": "Ag", "relative_intensity": null, "raman_active": true, "kinetic_energy": "Sr 81%"}, {"frequency_cm-1": 82, "symmetry": "Bg", "relative_intensity": null, "raman_active": true, "kinetic_energy": "Sr 58%, Ga 26%, O 16%"}, {"frequency_cm-1": 84, "symmetry": "Au (∥ b)", "relative_intensity": 15, "raman_active": false, "kinetic_energy": "Sr 42%, O 39%, Ga 18%"}, {"frequency_cm-1": 91, "symmetry": "Bu (⊥ b)", "relative_intensity": 0, "raman_active": false, "kinetic_energy": "O 33%, Sr 26%, Ga 22%"}, {"frequency_cm-1": 99, "symmetry": "Bu (⊥ b)", "relative_intensity": 0, "raman_active": false, "kinetic_energy": "Sr 73%"}, {"frequency_cm-1": 106, "symmetry": "Au (∥ b)", "relative_intensity": 0, "raman_active": false, "kinetic_energy": "Ga 49%, Sr 26%, O 20%"}, {"frequency_cm-1": 112, "symmetry": "Bu (⊥ b)", "relative_intensity": 2, "raman_active": false, "kinetic_energy": "Sr 51%, Ga 27%, O 15%"}, {"frequency_cm-1": 116, "symmetry": "Au (∥ b)", "relative_intensity": 0, "raman_active": false, "kinetic_energy": "Sr 36%, O 34%, Ga 29%"}, {"frequency_cm-1": 117, "symmetry": "Ag", "relative_intensity": null, "raman_active": true, "kinetic_energy": "Ga 61%, O 35%"}, {"frequency_cm-1": 117, "symmetry": "Bg", "relative_intensity": null, "raman_active": true, "kinetic_energy": "Ga 78%, O 22%"}, {"frequency_cm-1": 121, "symmetry": "Ag", "relative_intensity": null, "raman_active": true, "kinetic_energy": "Ga 47%, Sr 41%"}, {"frequency_cm-1": 125, "symmetry": "Bg", "relative_intensity": null, "raman_active": true, "kinetic_energy": "Ga 62%, O 34%"}, {"frequency_cm-1": 127, "symmetry": "Bg", "relative_intensity": null, "raman_active": true, "kinetic_energy": "Ga 75%, O 22%"}, {"frequency_cm-1": 142, "symmetry": "Ag", "relative_intensity": null, "raman_active": true, "kinetic_energy": "Ga 48%, Sr 42%"}, {"frequency_cm-1": 146, "symmetry": "Bu (⊥ b)", "relative_intensity": 15, "raman_active": false, "kinetic_energy": "Sr 57%, O 26%"}, {"frequency_cm-1": 146, "symmetry": "Au (∥ b)", "relative_intensity": 5, "raman_active": false, "kinetic_energy": "O 50%, Ga 45%"}, {"frequency_cm-1": 147, "symmetry": "Bg", "relative_intensity": null, "raman_active": true, "kinetic_energy": "Ga 63%, O 32%"}, {"frequency_cm-1": 161, "symmetry": "Bu (⊥ b)", "relative_intensity": 1, "raman_active": false, "kinetic_energy": "Sr 43%, O 25%, Ga 24%"}, {"frequency_cm-1": 165, "symmetry": "Bg", "relative_intensity": null, "raman_active": true, "kinetic_energy": "O 53%, Ga 27%, Sr 20%"}, {"frequency_cm-1": 173, "symmetry": "Au (∥ b)", "relative_intensity": 6, "raman_active": false, "kinetic_energy": "Ga 67%, O 19%"}, {"frequency_cm-1": 176, "symmetry": "Bu (⊥ b)", "relative_intensity": 0, "raman_active": false, "kinetic_energy": "O 52%, Ga 26%"}, {"frequency_cm-1": 177, "symmetry": "Ag", "relative_intensity": null, "raman_active": true, "kinetic_energy": "O 59%, Ga 34%"}, {"frequency_cm-1": 181, "symmetry": "Ag", "relative_intensity": null, "raman_active": true, "kinetic_energy": "Ga 62%, O 29%"}, {"frequency_cm-1": 184, "symmetry": "Bg", "relative_intensity": null, "raman_active": true, "kinetic_energy": "Ga 71%, O 28%"}, {"frequency_cm-1": 187, "symmetry": "Bu (⊥ b)", "relative_intensity": 5, "raman_active": false, "kinetic_energy": "O 43%, Ga 31%, Sr 16%"}, {"frequency_cm-1": 191, "symmetry": "Bg", "relative_intensity": null, "raman_active": true, "kinetic_energy": "O 70%, Ga 27%"}, {"frequency_cm-1": 191, "symmetry": "Au (∥ b)", "relative_intensity": 0, "raman_active": false, "kinetic_energy": "Ga 60%, O 27%"}, {"frequency_cm-1": 208, "symmetry": "Bu (⊥ b)", "relative_intensity": 5, "raman_active": false, "kinetic_energy": "Ga 53%, O 32%"}, {"frequency_cm-1": 209, "symmetry": "Ag", "relative_intensity": null, "raman_active": true, "kinetic_energy": "Ga 46%, O 43%"}, {"frequency_cm-1": 218, "symmetry": "Bg", "relative_intensity": null, "raman_active": true, "kinetic_energy": "Ga 71%, O 29%"}, {"frequency_cm-1": 220, "symmetry": "Bu (⊥ b)", "relative_intensity": 7, "raman_active": false, "kinetic_energy": "Ga 62%, O 29%"}, {"frequency_cm-1": 225, "symmetry": "Au (∥ b)", "relative_intensity": 0, "raman_active": false, "kinetic_energy": "O 66%, Ga 31%"}, {"frequency_cm-1": 226, "symmetry": "Ag", "relative_intensity": null, "raman_active": true, "kinetic_energy": "Ga 54%, O 45%"}, {"frequency_cm-1": 231, "symmetry": "Bu (⊥ b)", "relative_intensity": 6, "raman_active": false, "kinetic_energy": "O 62%, Ga 31%"}, {"frequency_cm-1": 237, "symmetry": "Au (∥ b)", "relative_intensity": 11, "raman_active": false, "kinetic_energy": "Ga 68%, O 30%"}, {"frequency_cm-1": 238, "symmetry": "Bu (⊥ b)", "relative_intensity": 10, "raman_active": false, "kinetic_energy": "Ga 57%, O 38%"}, {"frequency_cm-1": 240, "symmetry": "Ag", "relative_intensity": null, "raman_active": true, "kinetic_energy": "Ga 63%, O 36%"}, {"frequency_cm-1": 256, "symmetry": "Au (∥ b)", "relative_intensity": 0, "raman_active": false, "kinetic_energy": "Ga 52%, O 27%, Pd 20%"}, {"frequency_cm-1": 262, "symmetry": "Bg", "relative_intensity": null, "raman_active": true, "kinetic_energy": "Ga 62%, O 37%"}, {"frequency_cm-1": 262, "symmetry": "Ag", "relative_intensity": null, "raman_active": true, "kinetic_energy": "O 52%, Ga 47%"}, {"frequency_cm-1": 269, "symmetry": "Bu (⊥ b)", "relative_intensity": 11, "raman_active": false, "kinetic_energy": "Ga 55%, O 34%"}, {"frequency_cm-1": 276, "symmetry": "Bu (⊥ b)", "relative_intensity": 30, "raman_active": false, "kinetic_energy": "O 67%, Ga 30%"}, {"frequency_cm-1": 276, "symmetry": "Bg", "relative_intensity": null, "raman_active": true, "kinetic_energy": "O 78%, Ga 22%"}, {"frequency_cm-1": 278, "symmetry": "Au (∥ b)", "relative_intensity": 1, "raman_active": false, "kinetic_energy": "Ga 47%, O 29%, Pd 23%"}, {"frequency_cm-1": 284, "symmetry": "Ag", "relative_intensity": null, "raman_active": true, "kinetic_energy": "O 83%, Ga 17%"}, {"frequency_cm-1": 284, "symmetry": "Bu (⊥ b)", "relative_intensity": 12, "raman_active": false, "kinetic_energy": "Ga 46%, Pd 28%, O 25%"}, {"frequency_cm-1": 297, "symmetry": "Au (∥ b)", "relative_intensity": 1, "raman_active": false, "kinetic_energy": "O 65%, Ga 30%"}, {"frequency_cm-1": 301, "symmetry": "Ag", "relative_intensity": null, "raman_active": true, "kinetic_energy": "Ga 50%, O 50%"}, {"frequency_cm-1": 316, "symmetry": "Bu (⊥ b)", "relative_intensity": 9, "raman_active": false, "kinetic_energy": "Ga 67%, O 29%"}, {"frequency_cm-1": 321, "symmetry": "Bg", "relative_intensity": null, "raman_active": true, "kinetic_energy": "Ga 51%, O 48%"}, {"frequency_cm-1": 329, "symmetry": "Bg", "relative_intensity": null, "raman_active": true, "kinetic_energy": "Ga 61%, O 38%"}, {"frequency_cm-1": 334, "symmetry": "Ag", "relative_intensity": null, "raman_active": true, "kinetic_energy": "O 74%, Ga 25%"}, {"frequency_cm-1": 355, "symmetry": "Au (∥ b)", "relative_intensity": 12, "raman_active": false, "kinetic_energy": "O 75%, Ga 24%"}, {"frequency_cm-1": 380, "symmetry": "Ag", "relative_intensity": null, "raman_active": true, "kinetic_energy": "O 71%, Ga 28%"}, {"frequency_cm-1": 383, "symmetry": "Bg", "relative_intensity": null, "raman_active": true, "kinetic_energy": "O 95%", "motion": "stretches Ga–O"}, {"frequency_cm-1": 384, "symmetry": "Bu (⊥ b)", "relative_intensity": 5, "raman_active": false, "kinetic_energy": "O 74%, Ga 21%"}, {"frequency_cm-1": 402, "symmetry": "Bu (⊥ b)", "relative_intensity": 13, "raman_active": false, "kinetic_energy": "O 76%", "motion": "stretches Ga–O"}, {"frequency_cm-1": 429, "symmetry": "Au (∥ b)", "relative_intensity": 9, "raman_active": false, "kinetic_energy": "O 82%, Ga 18%", "motion": "stretches Ga–O"}, {"frequency_cm-1": 449, "symmetry": "Au (∥ b)", "relative_intensity": 5, "raman_active": false, "kinetic_energy": "O 86%", "motion": "stretches Ga–O"}, {"frequency_cm-1": 452, "symmetry": "Bg", "relative_intensity": null, "raman_active": true, "kinetic_energy": "O 75%, Ga 24%"}, {"frequency_cm-1": 458, "symmetry": "Bu (⊥ b)", "relative_intensity": 30, "raman_active": false, "kinetic_energy": "O 78%, Ga 21%"}, {"frequency_cm-1": 465, "symmetry": "Ag", "relative_intensity": null, "raman_active": true, "kinetic_energy": "O 81%, Ga 19%"}, {"frequency_cm-1": 472, "symmetry": "Au (∥ b)", "relative_intensity": 78, "raman_active": false, "kinetic_energy": "O 75%, Ga 23%", "motion": "stretches Ga–O"}, {"frequency_cm-1": 483, "symmetry": "Bg", "relative_intensity": null, "raman_active": true, "kinetic_energy": "O 76%, Ga 23%", "motion": "stretches Ga–O"}, {"frequency_cm-1": 489, "symmetry": "Ag", "relative_intensity": null, "raman_active": true, "kinetic_energy": "O 89%", "motion": "stretches Ga–O"}, {"frequency_cm-1": 491, "symmetry": "Bu (⊥ b)", "relative_intensity": 15, "raman_active": false, "kinetic_energy": "O 81%, Ga 16%"}, {"frequency_cm-1": 508, "symmetry": "Ag", "relative_intensity": null, "raman_active": true, "kinetic_energy": "O 80%, Ga 20%", "motion": "stretches Ga–O"}, {"frequency_cm-1": 526, "symmetry": "Bu (⊥ b)", "relative_intensity": 33, "raman_active": false, "kinetic_energy": "O 78%, Ga 20%", "motion": "stretches Ga–O"}, {"frequency_cm-1": 526, "symmetry": "Bg", "relative_intensity": null, "raman_active": true, "kinetic_energy": "O 94%", "motion": "stretches Ga–O"}, {"frequency_cm-1": 534, "symmetry": "Au (∥ b)", "relative_intensity": 32, "raman_active": false, "kinetic_energy": "O 82%", "motion": "stretches Ga–O"}, {"frequency_cm-1": 537, "symmetry": "Ag", "relative_intensity": null, "raman_active": true, "kinetic_energy": "O 97%", "motion": "stretches Ga–O"}, {"frequency_cm-1": 541, "symmetry": "Bu (⊥ b)", "relative_intensity": 100, "raman_active": false, "kinetic_energy": "O 76%, Pd 18%"}, {"frequency_cm-1": 555, "symmetry": "Ag", "relative_intensity": null, "raman_active": true, "kinetic_energy": "O 81%, Ga 19%", "motion": "stretches Ga–O"}, {"frequency_cm-1": 588, "symmetry": "Bu (⊥ b)", "relative_intensity": 57, "raman_active": false, "kinetic_energy": "O 88%", "motion": "stretches Ga–O"}, {"frequency_cm-1": 595, "symmetry": "Bg", "relative_intensity": null, "raman_active": true, "kinetic_energy": "O 90%", "motion": "stretches Ga–O"}, {"frequency_cm-1": 612, "symmetry": "Ag", "relative_intensity": null, "raman_active": true, "kinetic_energy": "O 100%"}, {"frequency_cm-1": 629, "symmetry": "Bu (⊥ b)", "relative_intensity": 51, "raman_active": false, "kinetic_energy": "O 85%"}, {"frequency_cm-1": 635, "symmetry": "Au (∥ b)", "relative_intensity": 7, "raman_active": false, "kinetic_energy": "O 91%", "motion": "stretches Ga–O"}, {"frequency_cm-1": 638, "symmetry": "Bg", "relative_intensity": null, "raman_active": true, "kinetic_energy": "O 91%", "motion": "stretches Ga–O"}, {"frequency_cm-1": 643, "symmetry": "Ag", "relative_intensity": null, "raman_active": true, "kinetic_energy": "O 92%", "motion": "stretches Ga–O"}, {"frequency_cm-1": 658, "symmetry": "Bu (⊥ b)", "relative_intensity": 25, "raman_active": false, "kinetic_energy": "O 90%", "motion": "stretches Ga–O"}, {"frequency_cm-1": 664, "symmetry": "Ag", "relative_intensity": null, "raman_active": true, "kinetic_energy": "O 92%", "motion": "stretches Ga–O"}, {"frequency_cm-1": 669, "symmetry": "Au (∥ b)", "relative_intensity": 57, "raman_active": false, "kinetic_energy": "O 90%", "motion": "stretches Ga–O"}, {"frequency_cm-1": 677, "symmetry": "Au (∥ b)", "relative_intensity": 19, "raman_active": false, "kinetic_energy": "O 92%", "motion": "stretches Ga–O"}, {"frequency_cm-1": 679, "symmetry": "Bg", "relative_intensity": null, "raman_active": true, "kinetic_energy": "O 92%", "motion": "stretches Ga–O"}, {"frequency_cm-1": 688, "symmetry": "Bu (⊥ b)", "relative_intensity": 12, "raman_active": false, "kinetic_energy": "O 93%", "motion": "stretches Ga–O"}, {"frequency_cm-1": 691, "symmetry": "Bg", "relative_intensity": null, "raman_active": true, "kinetic_energy": "O 93%", "motion": "stretches Ga–O"}, {"frequency_cm-1": 696, "symmetry": "Ag", "relative_intensity": null, "raman_active": true, "kinetic_energy": "O 92%", "motion": "stretches Ga–O"}, {"frequency_cm-1": 696, "symmetry": "Au (∥ b)", "relative_intensity": 0, "raman_active": false, "kinetic_energy": "O 93%", "motion": "stretches Ga–O"}, {"frequency_cm-1": 723, "symmetry": "Bu (⊥ b)", "relative_intensity": 20, "raman_active": false, "kinetic_energy": "O 93%", "motion": "stretches Ga–O"}, {"frequency_cm-1": 733, "symmetry": "Ag", "relative_intensity": null, "raman_active": true, "kinetic_energy": "O 93%", "motion": "stretches Ga–O"}, {"frequency_cm-1": 734, "symmetry": "Au (∥ b)", "relative_intensity": 8, "raman_active": false, "kinetic_energy": "O 95%", "motion": "stretches Ga–O"}, {"frequency_cm-1": 741, "symmetry": "Bg", "relative_intensity": null, "raman_active": true, "kinetic_energy": "O 90%", "motion": "stretches Ga–O"}, {"frequency_cm-1": 792, "symmetry": "Bg", "relative_intensity": null, "raman_active": true, "kinetic_energy": "O 96%", "motion": "stretches Ga–O"}, {"frequency_cm-1": 801, "symmetry": "Ag", "relative_intensity": null, "raman_active": true, "kinetic_energy": "O 94%", "motion": "stretches Ga–O"}, {"frequency_cm-1": 821, "symmetry": "Bu (⊥ b)", "relative_intensity": 33, "raman_active": false, "kinetic_energy": "O 92%", "motion": "stretches Ga–O"}, {"frequency_cm-1": 823, "symmetry": "Au (∥ b)", "relative_intensity": 0, "raman_active": false, "kinetic_energy": "O 92%", "motion": "stretches Ga–O"}]}, "ground_state": {"method": "r²SCAN", "program": "dft", "energy_above_hull_meV_per_atom": 0, "magnetic_order": "none"}, "notes_on_the_results": {"notes": ["The Born charges, as means over directions and each element's atoms, are 2.60 for Sr, 2.52 for Pd, 2.88 for Ga and −1.95 for O. A line's dipole needn't follow from the mean Born charges, since their principal values run from 1.87 to 3.12 for Pd, from 2.34 to 4.06 for Ga and from −2.71 to −0.93 for O."]}, "run_times": {"this_property": ["r²SCAN DFPT Γ-point phonons, permittivity and Born charges with their ground state (34 atoms, 36 k-points, further k-points of its own for the field's response): 6.6 min on 16 vCPUs (Intel Xeon)."]}}